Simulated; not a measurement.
{"formula": "AuP10", "space_group": "P-1", "property": "orbital make-up of the electronic states", "method": {"name": "r²SCAN+rVV10, with Löwdin's projections of the states", "program": "our DFT code", "known_error": "In our tests on 61 crystals, our DFT code and VASP agreed within 0.05 eV on a centre and 1 point on a share nine times in ten, but another choice of orbitals often changes a share by 10 to 60% of itself, and typically moves a centre by 0.1 eV, or by 0.3 for an early metal's d and 0.7 for a metal's p."}, "notes": ["Our DFT code projects the states on free atoms' orbitals, made orthogonal by Löwdin's method, and our own script averages over energy, so counts and shares are approximate.", "A shell's centre is the mean energy of the middle 80% of its filled states, over all its element's atoms, and its marks are the means around their 10% and 90% points. Its count includes its share of the bonds, so a formally empty shell has one too.", "Energies are from the valence-band top, and states are counted down to −12 eV, or −17 for P 3p. A shell may have gaps between its marks, so its centre is a mean and needn't be a level. Weight in a distant band can pull a mark far out, and the centre too.", "The shares of the highest filled and the lowest empty state are means over any states that are degenerate with them. Those within 0.3 eV can differ, since a flatter band nearby can outweigh that state.", "The rest of the states lies in shells that aren't named, such as most elements' outer s, or in no orbital, as between the atoms. Most metals' empty p shells aren't projected on, so their neighbours' counts and shares take in part of that weight.", "These states are calculated without spin–orbit coupling, which would split Au 5d."], "caution": "The crystal's structure or ground state is in some doubt; see the notes after the results.", "values": {"filled_shells": {"Au 5d": {"electrons_per_atom": 9.6, "centre_eV": -4.8, "lower_mark_eV": -6.5, "upper_mark_eV": -2.2}, "P 3p": {"electrons_per_atom": 3.4, "centre_eV": -4.59, "lower_mark_eV": -10.6, "upper_mark_eV": -1.4}}, "shares_within_0.3_eV_of_the_valence_band_top_percent": {"P 3p": 78, "Au 5d": 13, "the rest": 9}, "shares_within_0.3_eV_of_the_conduction_band_bottom_percent": {"P 3p": 68, "Au 5d": 1, "the rest": 31}, "shares_of_the_highest_filled_state_percent": {"P 3p": 78, "Au 5d": 13, "the rest": 8}, "shares_of_the_lowest_empty_state_percent": {"P 3p": 72, "Au 5d": 1, "the rest": 27}}, "structure": {"cell": {"a": 7.367, "b": 11.62, "c": 11.958, "alpha": 67.71, "beta": 83.21, "gamma": 83.88}, "sites": [["Au", "2i", 0.2291, 0.1264, 0.464], ["Au", "2i", 0.2248, 0.8258, 0.7619], ["P", "2i", 0.0625, 0.3158, 0.9173], ["P", "2i", 0.0618, 0.5446, 0.6893], ["P", "2i", 0.0722, 0.826, 0.4589], ["P", "2i", 0.0794, 0.0985, 0.1936], ["P", "2i", 0.1699, 0.8941, 0.2609], ["P", "2i", 0.1791, 0.1242, 0.0029], ["P", "2i", 0.1741, 0.6268, 0.4992], ["P", "2i", 0.1892, 0.3532, 0.7316], ["P", "2i", 0.2276, 0.4325, 0.9754], ["P", "2i", 0.2387, 0.6039, 0.7945], ["P", "2i", 0.2538, 0.2062, 0.2442], ["P", "2i", 0.2525, 0.9002, 0.54], ["P", "2i", 0.4717, 0.9033, 0.2648], ["P", "2i", 0.4878, 0.4296, 0.2936], ["P", "2i", 0.4744, 0.635, 0.5117], ["P", "2i", 0.4813, 0.1442, 0.0066], ["P", "2i", 0.4955, 0.6538, 0.0604], ["P", "2i", 0.4956, 0.1631, 0.5364], ["P", "2i", 0.4983, 0.8901, 0.8001], ["P", "2i", 0.4938, 0.3712, 0.7486]], "relaxed_in": "r²SCAN+rVV10", "starting_structure": "a guess, made by putting other elements into another crystal's structure, and relaxing or resizing it with learned potentials"}, "ground_state": {"method": "r²SCAN+rVV10", "program": "our DFT code", "energy_above_hull_meV_per_atom": 8, "magnetic_order": "none"}, "notes_on_the_results": {"notes": ["The remaining notes are on the crystal's structure and ground state.", "At its size, the gap in r²SCAN+rVV10 is typically 20 to 40% too narrow, by our tests, and can be under half the real one."]}, "run_times": {"this_property": ["Our DFT code, r²SCAN+rVV10 single point with density of states (44 atoms, 36 k-points, 240-point k-mesh for the density of states): 4.4 min on 16 vCPUs (AMD EPYC)."]}}